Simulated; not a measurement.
{"property": "how strain changes a point defect's energies", "host": "wurtzite AlN", "formula": "AlN", "defect": "Be on a site of Al paired with C on a site of N", "symbol": "Be_Al–C_N", "method": "Plane-wave PAW DFT, in a supercell of 300 sites with one k-point at Γ, Gaussian smearing of 0.01 eV and no symmetry, at 0 K and without vibrations, dispersion or spin–orbit coupling. Each charge starts from its own lowest site, structure and spin, which a search of many sites, rebonded shapes and random moves had found in r²SCAN and HSE06, without strain and with an older build. HSE06 relaxed the atoms to 0.005 eV/Å without strain, and to 0.01 at each strain of the series. DD-r²SCAN and r²SCAN each moved the atoms again, without strain. Each method has its own lattice and elastic constants, and its cutoff's middle is 510 eV in HSE06, 570 eV in DD-r²SCAN and 570 eV in r²SCAN. DD-r²SCAN is a dielectric-dependent global hybrid on r²SCAN, whose 23.6% of exact exchange is the inverse of r²SCAN's optical permittivity. G₀W₀ gives only the slope of the host's gap, on r²SCAN's orbitals and lattice and among 6×6×2 k-points, and warned that its gap or screening isn't converged. Each relaxed cell was searched for lower electronic states, with an open shell's net spin held. A strained one starts from the unstrained structure and magnetic order, so another form may come lower under strain. Dipoles come from the stress less the perfect supercell's, averaged over the defect's own symmetry. Charged formation energies have Kumagai and Oba's correction, with r²SCAN's static permittivity and its slope in the strain. Their dipoles take the band edge's own slope, in place of the program's estimated offset.", "known_error": "Against measurements, and as a share of their mean size, HSE06 missed the volumes of 12 dopants in Si, Ge, GaAs and diamond by 20% on average, the pressure shifts of 16 levels in Si, Ge, GaAs and InP by 19%, and the traceless dipoles of 6 defects in Si and diamond by 26%, with every clear sign right. Most of those levels' shifts are largely the band's own. No other host was checked, and so no oxide or nitride.", "definitions": "Strain and stress are positive in tension. The conventional cell's a lies along x and its b in the plane of x and y, and tensors are listed as xx, yy, zz, yz, xz and xy. The elastic dipole is minus the formation energy's slope in the strain, with the atoms' chemical potentials fixed. The relaxation volume is that energy's slope in the pressure, where 1 Å³ is 6.24 meV/GPa. It's the crystal's change of volume at a fixed number of sites. An atom's listed neighbours are only its nearest, and may leave out bonds that are over about a tenth longer. A charged defect's values depend on where its electrons go, and have the Fermi level tied to the valence band's top unless they name the conduction band. Where a strain splits either edge, dipoles and slopes take its mean, while the series takes the highest valence state and the lowest conduction one. Under biaxial strain the crystal is a film on the named plane with a free face, and under uniaxial stress a bar along the named direction with free sides, both by linear elasticity. Planes or directions that are alike in HSE06 are listed apart where another method tells them apart. They may be alike only by chance. Otherwise that method's state has less symmetry, or a slight distortion was averaged away in HSE06, and then which of them is singled out is arbitrary. Slopes are for the printed orientation under each equivalent plane or direction. The series takes at each sign the one that lowers the energy most, as if the defect could turn. Each charge is oriented and turned by itself, so the difference of two charges' printed slopes needn't be a level's. The values hold only for the printed form and its copies under the host's symmetry. Any form on an unlike site or along an unlike bond (basal instead of along c, or the reverse) wasn't strained, though it can lie close in energy and have slopes of the other sign.", "notes": ["At the charge -2: In the search this pair lay above its separated parts at every Fermi level, so it isn't bound, and would last only while they can't move.", "By the search it can also take the charge +4 and +6, at which it wasn't strained.", "At some strains the program doubted the state or energy of the charge 0 (replaced_spins, started_without_orbitals)."], "host_crystal": {"space_group": "P6_3mc", "a_b_c_Å": {"HSE06": [3.105, 3.105, 4.968], "DD-r²SCAN": [3.094, 3.094, 4.951], "r²SCAN": [3.107, 3.107, 4.979]}, "volume_per_atom_Å3": {"HSE06": 10.37, "DD-r²SCAN": 10.26, "r²SCAN": 10.41}, "bulk_modulus_GPa": {"HSE06": 212, "DD-r²SCAN": 220, "r²SCAN": 210}, "elastic_constants_in_HSE06_GPa": {"C11": 406, "C12": 140, "C13": 110, "C33": 381, "C44": 123, "C66": 133}, "band_gap_eV": {"HSE06": 5.62, "DD-r²SCAN": 6.79, "r²SCAN": 4.91}, "gap_under_pressure_meV_per_GPa": {"HSE06": 43.7, "DD-r²SCAN": 43.8, "r²SCAN": 42.1, "G₀W₀": 47.5}, "dipole_to_add_per_unit_charge_for_the_conduction_band_in_HSE06_eV": [12.2, 12.2, 4.4, 0.0, 0.0, 0.0]}, "states": [{"charge": 0, "net_spin_μB": 0, "structure_in_HSE06": {"point_group_within_0.1_Å": "3m", "in_words": "One Be has 3 N at 1.71 Å, and lies 0.46 Å from a site of Al, which in the perfect crystal has 4 neighbours at a mean 1.89 Å. One C has 3 Al at 1.94 Å, and lies 0.27 Å from a site of N, which in the perfect crystal has 4 neighbours at a mean 1.89 Å.", "nearest_atoms_Å": ["Be 0.00 0.00 -1.31", "C 0.00 0.00 1.32", "N 1.48 -0.85 -1.42", "N -1.48 -0.85 -1.42", "N 0.00 1.71 -1.42", "Al 1.65 -0.95 1.63", "Al -1.65 -0.95 1.63", "Al 0.00 1.91 1.63"]}, "Bader_charges_and_volumes_in_HSE06": "Be +1.71 e and 1.8 Å³; C -1.81 e and 18.0 Å³; the perfect host's Al +2.48 e and 3.7 Å³; the perfect host's N -2.48 e and 17.0 Å³", "elastic_dipole_eV": {"HSE06": [2.0, 2.0, 0.2, 0.0, 0.0, 0.0], "DD-r²SCAN": [1.4, 2.3, 1.1, 0.1, -0.2, 0.8], "r²SCAN": [2.2, 1.5, 0.1, -0.1, 0.2, -0.6]}, "relaxation_volume_Å3": {"HSE06": 1.0, "DD-r²SCAN": 1.1, "r²SCAN": 0.9}, "slopes_of_the_formation_energy": {"meV_per_%_of_biaxial_strain": {"(0 0 1)": {"HSE06": -39, "DD-r²SCAN": -30, "r²SCAN": -36}}, "meV_per_%_of_strain_under_uniaxial_stress": {"[1 0 0], [0 1 0]": {"HSE06": -14, "DD-r²SCAN": -5, "r²SCAN": -18}, "[1 1 0]": {"HSE06": -14, "DD-r²SCAN": -22, "r²SCAN": -4}}}}, {"charge": -1, "net_spin_μB": 1, "structure_in_HSE06": {"point_group_within_0.04_Å": "3m", "in_words": "One Be has 3 N at 1.76 to 1.77 Å, and lies 0.21 Å from a site of Al, which in the perfect crystal has 4 neighbours at a mean 1.89 Å. One C has 3 Al at 1.90 Å and 1 Be at 2.19 Å, and lies on a site of N, which in the perfect crystal has 4 neighbours at a mean 1.89 Å. The largest moments, in μB, are 0.53 on C.", "nearest_atoms_Å": ["Be 0.00 0.00 -1.09", "C 0.00 0.00 1.10", "N 1.50 -0.86 -1.46", "N -1.50 -0.86 -1.46", "N 0.00 1.73 -1.46", "Al 1.59 -0.92 1.58", "Al -1.59 -0.92 1.58", "Al 0.00 1.84 1.58"]}, "Bader_charges_and_volumes_in_HSE06": "Be +1.71 e and 1.8 Å³; C -2.39 e and 19.2 Å³", "elastic_dipole_eV": {"HSE06": [4.9, 4.9, -6.1, 0.0, 0.0, 0.0], "DD-r²SCAN": [5.3, 5.3, -5.8, 0.0, 0.0, 0.0], "r²SCAN": [4.9, 4.9, -6.4, 0.0, 0.0, 0.0]}, "relaxation_volume_Å3": {"HSE06": 0.6, "DD-r²SCAN": 0.8, "r²SCAN": 0.5}, "relaxation_volume_with_the_Fermi_level_at_the_conduction_band_Å3": {"HSE06": -6.4, "DD-r²SCAN": -6.2, "r²SCAN": -6.2}, "slopes_of_the_formation_energy": {"meV_per_%_of_biaxial_strain": {"(0 0 1)": {"HSE06": -133, "DD-r²SCAN": -139, "r²SCAN": -134}}, "meV_per_%_of_strain_under_uniaxial_stress": {"[1 0 0], [1 1 0], [0 1 0]": {"HSE06": -47, "DD-r²SCAN": -49, "r²SCAN": -48}}}}, {"charge": -2, "net_spin_μB": 0, "structure_in_HSE06": {"point_group_within_0.1_Å": "m", "in_words": "One C has 1 Be at 1.79 Å and 3 Al at 1.88 to 1.91 Å, and lies on a site of N, which in the perfect crystal has 4 neighbours at a mean 1.89 Å. One Be has 1 C at 1.79 Å and 3 N at 1.85 to 1.88 Å, and lies on a site of Al, which in the perfect crystal has 4 neighbours at a mean 1.89 Å.", "nearest_atoms_Å": ["Be 0.00 -0.85 0.27", "C 0.00 0.85 -0.27", "N 0.00 -0.89 2.12", "N 1.53 -1.75 -0.33", "Al 1.53 1.81 0.23", "N -1.53 -1.75 -0.33", "Al -1.53 1.81 0.23", "Al 0.00 0.92 -2.17"]}, "Bader_charges_and_volumes_in_HSE06": "C -3.05 e and 20.3 Å³; Be +1.70 e and 1.7 Å³", "elastic_dipole_eV": {"HSE06": [9.2, 9.5, -11.9, -0.5, 0.0, 0.0], "DD-r²SCAN": [9.9, 10.1, -11.9, -0.4, 0.0, 0.0], "r²SCAN": [9.1, 9.4, -12.1, -0.4, 0.0, 0.0]}, "relaxation_volume_Å3": {"HSE06": 1.0, "DD-r²SCAN": 1.3, "r²SCAN": 0.9}, "relaxation_volume_with_the_Fermi_level_at_the_conduction_band_Å3": {"HSE06": -13.0, "DD-r²SCAN": -12.8, "r²SCAN": -12.6}, "slopes_of_the_formation_energy": {"meV_per_%_of_biaxial_strain": {"(0 0 1)": {"HSE06": -256, "DD-r²SCAN": -267, "r²SCAN": -252}}, "meV_per_%_of_strain_under_uniaxial_stress": {"[1 0 0]": {"HSE06": -89, "DD-r²SCAN": -93, "r²SCAN": -88}, "[1 1 0], [0 1 0]": {"HSE06": -92, "DD-r²SCAN": -96, "r²SCAN": -91}}}}], "levels": [{"transition": "(0/-1)", "above_the_valence_band_eV": {"HSE06": 1.75, "DD-r²SCAN": 2.2, "r²SCAN": 1.23}, "growth_of_its_distance_from_the_valence_band_meV_per_GPa": {"HSE06": -3, "DD-r²SCAN": -2, "r²SCAN": -2}, "growth_of_its_distance_from_the_conduction_band_meV_per_GPa": {"HSE06": 46, "DD-r²SCAN": 46, "r²SCAN": 45}}, {"transition": "(-1/-2)", "notes": ["These charges' lowest forms are different centres, on unlike sites, along unlike axes or with their parts exchanged. So this level and its shifts hold only if the defect can move from one to the other."], "above_the_valence_band_eV": {"HSE06": 2.88, "DD-r²SCAN": 3.5, "r²SCAN": 2.4}, "growth_of_its_distance_from_the_valence_band_meV_per_GPa": {"HSE06": 3, "DD-r²SCAN": 3, "r²SCAN": 3}, "growth_of_its_distance_from_the_conduction_band_meV_per_GPa": {"HSE06": 41, "DD-r²SCAN": 41, "r²SCAN": 39}}], "agreement_of_the_methods": "Each of the defect's volumes and slopes has 3 methods. Of the 15 that aren't close to zero, they agree on every sign, and their range is a median 6% of the largest size.", "series_in_HSE06": {"hydrostatic_pressure": {"volume_change_%": [-1.5, 0.0, 1.5], "pressure_GPa": [3.27, 0.0, -3.08], "band_gap_eV": [5.761, 5.623, 5.485], "charge_0": {"change_in_formation_energy_meV": [17, 0, -23], "mean_distance_from_Be_to_its_3_nearest_N_Å": [1.703, 1.713, 1.723], "mean_distance_from_C_to_its_3_nearest_Al_Å": [1.927, 1.935, 1.944]}, "charge_-1": {"change_in_formation_energy_meV": [7, 0, -15], "mean_distance_from_Be_to_its_3_nearest_N_Å": [1.756, 1.765, 1.774], "mean_distance_from_C_to_its_3_nearest_Al_Å": [1.895, 1.902, 1.909]}, "charge_-2": {"change_in_formation_energy_meV": [14, 0, -24], "mean_distance_from_C_to_its_1_nearest_Be_Å": [1.778, 1.786, 1.793], "mean_distance_from_Be_to_its_1_nearest_C_Å": [1.778, 1.786, 1.793]}, "(0/-1)_above_the_valence_band_eV": [1.743, 1.753, 1.761], "(-1/-2)_between_different_centres_above_the_valence_band_eV": [2.882, 2.875, 2.866]}, "biaxial_strain_on_(0 0 1)": {"strain_%": [-2.0, -1.0, 0.0, 1.0, 2.0], "stress_GPa": [-10.51, -5.05, 0.0, 4.65, 8.92], "volume_change_per_unit_strain": 1.42, "band_gap_eV": [6.014, 5.84, 5.623, 5.405, 5.189], "rise_of_the_valence_top_beyond_its_mean_slope_meV": [28, -2, 0, -4, -15], "charge_0": {"change_in_formation_energy_meV": [61, 29, 0, -40, -80], "mean_distance_from_Be_to_its_3_nearest_N_Å": [1.68, 1.697, 1.713, 1.731, 1.749], "mean_distance_from_C_to_its_3_nearest_Al_Å": [1.914, 1.927, 1.935, 1.948, 1.961]}, "charge_-1": {"change_in_formation_energy_meV": [230, 133, 0, -131, -258], "mean_distance_from_Be_to_its_3_nearest_N_Å": [1.727, 1.746, 1.765, 1.785, 1.806], "mean_distance_from_C_to_its_3_nearest_Al_Å": [1.881, 1.891, 1.902, 1.914, 1.925]}, "charge_-2": {"change_in_formation_energy_meV": [428, 253, 0, -257, -514], "mean_distance_from_C_to_its_1_nearest_Be_Å": [1.76, 1.773, 1.786, 1.799, 1.813], "mean_distance_from_Be_to_its_1_nearest_C_Å": [1.76, 1.773, 1.786, 1.799, 1.813]}, "(0/-1)_above_the_valence_band_eV": [1.922, 1.857, 1.753, 1.661, 1.574], "(-1/-2)_between_different_centres_above_the_valence_band_eV": [3.073, 2.995, 2.875, 2.749, 2.62]}, "uniaxial_stress_along_[1 0 0]_unless_another_is_named": {"strain_%": [-1.0, 0.0, 1.0], "stress_GPa": [-3.53, 0.0, 3.35], "volume_change_per_unit_strain": 0.51, "band_gap_eV": [5.698, 5.623, 5.544], "charge_0": {"change_in_formation_energy_meV": [2, 0, -22], "mean_distance_from_Be_to_its_3_nearest_N_Å": [1.708, 1.713, 1.72], "mean_distance_from_C_to_its_3_nearest_Al_Å": [1.935, 1.935, 1.944]}, "charge_-1": {"change_in_formation_energy_meV": [46, 0, -48], "mean_distance_from_Be_to_its_3_nearest_N_Å": [1.759, 1.765, 1.773], "mean_distance_from_C_to_its_3_nearest_Al_Å": [1.898, 1.902, 1.906]}, "charge_-2": {"direction": ["[1 0 0]", null, "[1 1 0]"], "change_in_formation_energy_meV": [85, 0, -95], "mean_distance_from_C_to_its_1_nearest_Be_Å": [1.786, 1.786, 1.793], "mean_distance_from_Be_to_its_1_nearest_C_Å": [1.786, 1.786, 1.793]}, "(0/-1)_above_the_valence_band_eV": [1.797, 1.753, 1.727], "(-1/-2)_between_different_centres_above_the_valence_band_eV": [2.914, 2.875, 2.828]}}, "run_times": ["HSE06 relaxation and search for lower states of the perfect supercell, in the DFT code (300 atoms): 30 s on one H100.", "HSE06 relaxation and search for lower states, in the DFT code, 3 runs (300 atoms): 33 to 93 s each on one H100.", "HSE06 relaxations and searches for lower states under strain of the perfect supercell, in the DFT code, 4 runs (300 atoms): 50 to 97 s each on one H200.", "HSE06 relaxations and searches for lower states under strain, in the DFT code, 3 runs (300 atoms): 184 to 577 s each on one H100.", "DD-r²SCAN relaxation and search for lower states of the perfect supercell, in the DFT code (300 atoms): 43 s on one H200.", "DD-r²SCAN relaxation and search for lower states, in the DFT code, 3 runs (300 atoms): 42 to 186 s each on one H100.", "r²SCAN relaxation and search for lower states of the perfect supercell, in the DFT code (300 atoms): 66 s on 16 vCPUs (AMD EPYC).", "r²SCAN relaxation and search for lower states, in the DFT code, 3 runs (300 atoms): 113 to 698 s each on 16 vCPUs (Intel Xeon 6975P-C)."]}